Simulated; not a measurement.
{"material": "Ibam V₆Si₅(010) on R-3c Al₂O₃(01-12)", "family": "metals on semiconductors and insulators", "design": {"substrate": "Al2O3", "film": "V6Si5", "fit": 1}, "method": "One abrupt interface between two stoichiometric slabs in vacuum, at 0 K, with the film strained to the substrate. Indices are on the axes of each space group's standard setting. Each crystal was relaxed beforehand in r²SCAN+rVV10 in VASP. The learned potential PET-MAD ranked its faces and endings, and with D3 chose the arrangement, and but for magnetic metals and some other magnets set the film's thinning and inner displacements and each slab's far face, which DFT holds as they are. r²SCAN+rVV10 in our DFT code (PAW, 480 eV, dipole correction) relaxed up to 6 Å on each side of the interface, and the same atoms of each slab alone, for up to three pairs of endings. The values are those of the pair with the highest work of separation less the cost of its two cuts, which is the potential's less what the bare slabs gain in DFT. Band edges are those of the unstrained bulk crystals in HSE06, plus any spin–orbit shift from r²SCAN in VASP, lined up by the atoms' potentials in each slab's middle, and followed to the interface along any field there.", "check_against_measurements": {"summary": "The barriers were compared with published measurements on 249 pairs, whatever face was measured and with a pair's two barriers related by its measured gap, and were 0.45 eV off for electrons and 0.53 for holes (root mean square), with the largest misses on wide gaps. Their differences between two substrates under one metal beat predicting none, though for electrons only narrowly without the gaps of over 5 eV, but those between two metals on one substrate didn't: they were 0.44 eV off against 0.38, though 70% of those measured at 0.2 eV or more had the right sign. The works were compared with those of 62 pairs, mostly from liquid drops on ceramics or glass and then raised by 28% (the median by which the solid metals' calculated surface energies exceed their liquids' measured surface tensions), and were 0.76 J/m² too high on average, most of all on nitrides, SiC and diamond, and their differences were worse than predicting none (1.04 against 0.54 J/m²). The dipole is unchecked. Where two metals' barriers were calculated to differ by 0.65 eV or more, the measured difference was typically a third of that, so a ranking of metals is the calculation's, and may not hold in real contacts. The 25 electron barriers that were calculated at 0.6 eV or less, with 1.5 eV or more for holes, were 0.5 eV too low on average. About a fifth of the library was added after this comparison: most of its magnets, ordered alloys and semimetals, every crystal of over 24 atoms, and those with Pr, Nd or a noble gas. Eleven electron barriers with those metals, seven of them Cr's, were then 0.77 eV off, or 0.43 without Cr on BN, which was 2.2 eV too low. Three more were stopped unfinished.", "properties": {"electron barrier": {"bar": "missed, with an error in a change of substrate of 0.63 eV, against a bar of 0.40 and 1.31 for predicting no change", "least_change_taken_as_resolved": "0.65 eV"}, "hole barrier": {"bar": "missed, with an error in a change of substrate of 0.80 eV, against a bar of 0.40 and 1.71 for predicting no change", "least_change_taken_as_resolved": "0.8 eV"}}, "failed": {"a barrier's change between two metals on one substrate": "an error of 0.44 eV, against a bar of 0.40 and 0.38 for predicting no change", "work of separation": "an error in a change of 1.04 J/m², against a bar of 0.45 and 0.54 for predicting no change"}}, "known_limit": "Against measurements of liquid metals on crystals with a gap, this method's works of separation did worse than predicting no change. They are those of ideal, clean faces, and can be many times the measured ones, above all on diamond, SiC and nitrides. Our DFT code often warns that a k-mesh, which is shifted off Γ, lacks the crystal's symmetry. For 107 bulk crystals with that warning, the HSE06 gaps were within 0.1 eV of VASP's. Its effect on the slabs is untested.", "warnings": ["Nothing tests how far the two crystals would react in time, or whether this interface could be grown. Other faces, endings or oxygen contents can give very different values."], "substrate": {"formula": "Al2O3", "space_group": "R-3c", "lattice_lengths_A": [4.749, 4.749, 12.952], "face": "(01-12)", "cells_in_the_ending": 1, "outer_planes_before_relaxing": "O₂, Al₂ at 0.4 Å, O₂ at 1.1 Å, Al₂ at 1.8 Å", "on_the_relaxed_bare_face": "each element's outermost atom lies at a depth of 0.0 Å for O and 0.4 Å for Al", "hse06_gap_eV": 8.2, "r2scan_rvv10_gap_without_spin_orbit_coupling_eV": 7.18, "spin_orbit_coupling_included": false, "bare_ionisation_energy_eV": 8.26, "bare_electron_affinity_eV": 0.06}, "film": {"formula": "V6Si5", "space_group": "Ibam", "lattice_lengths_A": [7.438, 15.801, 4.793], "face": "(010)", "cells_in_the_ending": 1, "outer_planes_before_relaxing": "Si, V₂Si₂ at 1.0 Å, V₂ at 2.3 Å, V₂ at 3.0 Å (the cut goes through a plane of Si₂, and leaves it partly filled, with Si)", "on_the_relaxed_bare_face": "each element's outermost atom lies at a depth of 0.0 Å for Si and 0.6 Å for V", "note": "The lattice lengths are the unstrained crystal's, and the bare levels the strained film's.", "bare_work_function_eV": 4.79}, "fit": "2 cells of V₆Si₅(010) on 3 of Al₂O₃(01-12), with [001] along [2-1-10], in 72.9 Å² and 238 atoms; the film is strained by +3.1% and −0.9% in the plane and −0.7% along its normal", "values": {"electron_barrier_eV": 3.67, "hole_barrier_eV": 4.52, "work_of_separation_J_per_m2": 1.35, "shortest_distance_across_A": 1.79, "interface_dipole_eV": 1.06}, "standard_errors": {"work_of_separation_J_per_m2": 0.07, "electron_barrier_eV": 0.11, "hole_barrier_eV": 0.11, "interface_dipole_eV": 0.14, "shortest_distance_across_A": 0.01}, "definitions": {"electron_barrier_eV": "The substrate's conduction edge less the Fermi level.", "hole_barrier_eV": "The Fermi level less the substrate's valence edge.", "work_of_separation_J_per_m2": "The energy to part the interface into two relaxed slabs, with the film still strained.", "shortest_distance_across_A": "The shortest distance between an atom of the substrate and one of the film.", "interface_dipole_eV": "How far joining raises the film's levels against the substrate's, from where a common vacuum level puts them.", "standard_errors": "Rough allowances for tied endings, a field in a slab, charge in r²SCAN's bands or a semimetal's gap on the k-mesh. They aren't statistical, and leave out the method's own error."}, "search": ["the learned potential PET-MAD, with D3's dispersion, relaxed 30 placings of 3 pairs of endings, and has a work of separation of 1.45 J/m² for this one", "Al₂O₃ ends, before relaxing and in one cell of its face, in O₂, Al₂ at 0.4 Å, O₂ at 1.1 Å, Al₂ at 1.8 Å", "V₆Si₅ ends, before relaxing and in one cell of its face, in Si, V₂Si₂ at 1.0 Å, V₂ at 2.3 Å, V₂ at 3.0 Å (the cut goes through a plane of Si₂, and leaves it partly filled, with Si)"], "other_endings": ["in the same DFT with V₆Si₅ ending in V₂Si₂, V₂ at 1.3 Å, V₂ at 2.0 Å, Si₂ at 2.4 Å, which ranks 0.08 J/m² behind: electron barrier 3.55 eV, hole barrier 4.65 eV, dipole +0.68 eV and work of separation 1.25 J/m², with a bare work function of 4.29 eV for V₆Si₅ and Si–O nearest across (its joined cell's furthest atom, of V, moved 0.78 Å)", "in the same DFT with V₆Si₅ ending in Si₂, V₂Si₂ at 1.0 Å, V₂ at 2.3 Å, V₂ at 3.0 Å, which ranks 0.09 J/m² behind: electron barrier 3.45 eV, hole barrier 4.74 eV, dipole +1.34 eV and work of separation 1.22 J/m², with a bare work function of 4.85 eV for V₆Si₅ and Si–O nearest across (its joined cell's furthest atom, of Si, moved 0.66 Å)", "another pair of endings ties with the first, in this ranking or in the potential's alone, so its values could have come first"], "bonding": "shortest distance across 1.79 Å (Si–O, the film's atom first); contacts within 1.17 times their covalent radii and 0.7 Å of both atoms' shortest: Si–O 2.7 per nm² at 1.79–1.80 Å, V–O 2.7 per nm² at 2.05–2.13 Å, Si–Al 5.5 per nm² at 2.47–2.67 Å, V–Al 2.7 per nm² at 2.82–3.00 Å", "structure": {"cell_A": [[4.749, 0.0, 0.0], [0.0, 15.344, 0.0], [0.0, 0.0, 46.08]], "symbols": "O O Al Al O O Al Al O O O O Al Al O O Al Al O O O O Al Al O O Al Al O O O O Al Al O O Al Al O O O O Al Al O O Al Al O O O O Al Al O O Al Al O O O O Al Al O O Al Al O O O O Al Al O O Al Al O O O O Al Al O O Al Al O O O O Al Al O O Al Al O O O O Al Al O O Al Al O O O O Al Al O O Al Al O O O O Al Al O O Al Al O O O O Al Al O O Al Al O O O O Al Al O O Al Al O O Si Si Si V V V V V V Si Si Si Si V V V V V V Si Si Si Si Si Si V V V V V V Si Si Si Si V V V V V V Si Si Si Si Si Si V V V V V V Si Si Si Si V V V V V V Si Si Si Si Si Si V V V V V V Si Si Si Si V V V V V V Si Si Si", "substrate_atoms": 150, "positions_from_the_learned_potential_A": [[3.14, 1.02, 6.8], [3.98, 3.57, 6.81], [4.61, 0.12, 7.21], [2.51, 2.68, 7.21], [1.44, 4.15, 7.72], [0.93, 1.6, 7.72], [2.36, 0.47, 8.49], [0.02, 3.03, 8.49], [4.01, 4.85, 8.94], [3.11, 2.29, 8.94], [0.74, 3.12, 10.22], [1.64, 0.56, 10.22], [2.38, 2.35, 10.61], [4.75, 4.91, 10.61], [3.83, 1.23, 11.31], [3.29, 3.79, 11.31], [0.0, 2.68, 12.02], [2.37, 0.12, 12.02], [1.65, 1.91, 12.38], [0.73, 4.47, 12.38], [3.1, 0.21, 13.72], [4.02, 2.76, 13.72], [4.75, 4.55, 14.08], [2.37, 2.0, 14.08], [1.45, 3.44, 14.79], [0.92, 0.88, 14.79], [2.37, 4.88, 15.49], [0.0, 2.32, 15.49], [4.02, 4.11, 15.85], [3.1, 1.56, 15.85], [0.73, 2.41, 17.19], [1.65, 4.97, 17.19], [2.37, 1.64, 17.55], [4.75, 4.2, 17.55], [3.83, 0.53, 18.26], [3.3, 3.09, 18.27], [0.0, 1.97, 18.96], [2.39, 4.54, 18.98], [1.65, 1.21, 19.33], [0.74, 3.77, 19.33], [3.13, 4.63, 20.7], [4.04, 2.08, 20.67], [0.04, 3.85, 21.01], [2.39, 1.3, 21.02], [1.47, 2.75, 21.74], [0.89, 0.17, 21.76], [2.41, 4.2, 22.5], [4.73, 1.6, 22.46], [4.05, 3.37, 22.8], [3.07, 0.88, 22.79], [3.14, 6.13, 6.8], [3.98, 8.69, 6.81], [4.61, 5.24, 7.21], [2.51, 7.79, 7.21], [1.44, 9.27, 7.72], [0.93, 6.71, 7.72], [2.36, 5.59, 8.49], [0.02, 8.15, 8.49], [4.01, 9.96, 8.94], [3.11, 7.41, 8.94], [0.74, 8.23, 10.22], [1.64, 5.68, 10.22], [2.38, 7.46, 10.61], [4.75, 10.02, 10.61], [3.83, 6.35, 11.31], [3.29, 8.91, 11.31], [0.0, 7.79, 12.02], [2.37, 5.23, 12.02], [1.65, 7.02, 12.38], [0.73, 9.58, 12.38], [3.1, 5.32, 13.72], [4.02, 7.88, 13.72], [4.75, 9.67, 14.08], [2.37, 7.11, 14.08], [1.45, 8.55, 14.79], [0.92, 6.0, 14.79], [2.37, 10.0, 15.49], [0.0, 7.44, 15.49], [4.02, 9.23, 15.85], [3.1, 6.67, 15.85], [0.73, 7.53, 17.19], [1.65, 10.08, 17.19], [2.37, 6.76, 17.55], [4.75, 9.32, 17.55], [3.83, 5.64, 18.27], [3.29, 8.19, 18.26], [0.0, 7.09, 18.97], [2.37, 9.64, 18.96], [1.65, 6.31, 19.35], [0.72, 8.86, 19.31], [3.08, 9.65, 20.63], [4.05, 7.16, 20.71], [4.73, 8.96, 20.99], [2.4, 6.41, 21.04], [1.46, 7.84, 21.78], [0.99, 5.28, 21.81], [2.35, 9.36, 22.45], [0.05, 6.75, 22.49], [3.97, 8.47, 22.88], [3.25, 5.84, 22.91], [3.14, 11.25, 6.8], [3.98, 13.8, 6.81], [4.61, 10.35, 7.21], [2.51, 12.91, 7.21], [1.44, 14.38, 7.72], [0.93, 11.83, 7.72], [2.36, 10.7, 8.49], [0.02, 13.26, 8.49], [4.01, 15.08, 8.94], [3.11, 12.52, 8.94], [0.74, 13.35, 10.22], [1.64, 10.79, 10.22], [2.38, 12.58, 10.61], [4.75, 15.13, 10.61], [3.83, 11.46, 11.31], [3.29, 14.02, 11.31], [0.0, 12.9, 12.02], [2.37, 10.35, 12.02], [1.65, 12.14, 12.38], [0.73, 14.69, 12.38], [3.1, 10.43, 13.72], [4.02, 12.99, 13.72], [4.75, 14.78, 14.08], [2.37, 12.22, 14.08], [1.45, 13.67, 14.79], [0.92, 11.11, 14.79], [2.37, 15.11, 15.49], [0.0, 12.55, 15.49], [4.02, 14.34, 15.85], [3.1, 11.79, 15.85], [0.73, 12.64, 17.19], [1.65, 15.2, 17.19], [2.37, 11.87, 17.55], [4.75, 14.43, 17.55], [3.83, 10.75, 18.26], [3.29, 13.32, 18.25], [4.74, 12.2, 18.95], [2.37, 14.76, 18.97], [1.63, 11.43, 19.32], [0.72, 14.0, 19.33], [3.08, 14.86, 20.67], [3.97, 12.31, 20.62], [4.71, 14.07, 21.03], [2.32, 11.54, 21.03], [1.38, 12.97, 21.77], [0.87, 10.38, 21.68], [2.33, 14.45, 22.49], [4.62, 11.85, 22.37], [3.9, 13.59, 22.81], [3.06, 11.02, 22.65], [2.75, 3.75, 39.28], [1.71, 8.42, 38.83], [3.77, 6.76, 38.83], [1.42, 5.73, 38.65], [4.06, 9.45, 38.66], [3.98, 4.69, 37.3], [1.51, 10.48, 37.3], [2.74, 7.59, 36.72], [0.37, 7.59, 36.83], [3.92, 9.84, 36.32], [1.57, 5.34, 36.32], [1.54, 9.12, 35.18], [3.95, 6.05, 35.18], [2.74, 11.43, 34.82], [0.37, 11.43, 34.82], [1.56, 6.73, 34.07], [3.93, 8.45, 34.07], [3.93, 5.64, 32.84], [1.56, 9.54, 32.84], [3.93, 10.73, 32.84], [1.56, 4.45, 32.83], [0.37, 7.59, 31.83], [2.74, 7.59, 31.83], [3.93, 4.45, 30.83], [1.56, 10.73, 30.82], [3.93, 9.54, 30.82], [1.56, 5.64, 30.82], [1.54, 8.43, 29.65], [3.92, 6.7, 29.61], [0.36, 3.75, 28.82], [2.73, 3.76, 28.82], [1.56, 6.04, 28.44], [3.9, 9.09, 28.51], [3.91, 5.33, 27.31], [1.52, 9.79, 27.47], [0.32, 7.59, 26.92], [2.73, 7.59, 26.74], [3.86, 10.49, 26.46], [1.57, 4.71, 26.26], [1.75, 9.42, 25.22], [3.73, 5.81, 24.94], [1.27, 6.85, 24.81], [4.14, 8.67, 24.68], [0.52, 11.34, 24.66], [2.75, 11.43, 39.28], [1.71, 0.75, 38.83], [3.77, 14.43, 38.83], [1.42, 13.4, 38.65], [4.06, 1.77, 38.66], [3.98, 12.37, 37.3], [1.51, 2.81, 37.3], [2.74, 15.26, 36.72], [0.37, 15.26, 36.83], [3.92, 2.17, 36.32], [1.57, 13.01, 36.32], [1.54, 1.45, 35.18], [3.95, 13.73, 35.18], [2.74, 3.75, 34.82], [0.37, 3.76, 34.82], [1.56, 14.4, 34.07], [3.93, 0.78, 34.07], [3.93, 13.31, 32.84], [1.56, 1.87, 32.84], [3.93, 3.06, 32.84], [1.56, 12.12, 32.83], [0.37, 15.26, 31.83], [2.74, 15.26, 31.83], [3.93, 12.12, 30.83], [1.56, 3.06, 30.82], [3.93, 1.87, 30.82], [1.56, 13.31, 30.82], [1.57, 0.79, 29.61], [3.95, 14.4, 29.62], [0.37, 11.46, 28.86], [2.76, 11.45, 28.85], [1.59, 13.76, 28.51], [3.93, 1.44, 28.49], [3.98, 13.02, 27.32], [1.54, 2.18, 27.3], [0.41, 15.25, 26.93], [2.79, 15.25, 26.85], [3.89, 2.82, 26.4], [1.65, 12.32, 26.5], [1.58, 1.66, 24.95], [3.92, 13.39, 24.84], [1.5, 14.3, 24.92], [4.09, 0.74, 24.9], [0.2, 3.6, 24.37]], "relaxed_positions_A": [[3.14, 1.02, 6.8], [3.98, 3.57, 6.81], [4.61, 0.12, 7.21], [2.51, 2.68, 7.21], [1.44, 4.15, 7.72], [0.93, 1.6, 7.72], [2.36, 0.47, 8.49], [0.02, 3.03, 8.49], [4.01, 4.85, 8.94], [3.11, 2.29, 8.94], [0.74, 3.12, 10.22], [1.64, 0.56, 10.22], [2.38, 2.35, 10.61], [4.75, 4.91, 10.61], [3.83, 1.23, 11.31], [3.29, 3.79, 11.31], [0.0, 2.68, 12.02], [2.37, 0.12, 12.02], [1.65, 1.91, 12.38], [0.73, 4.47, 12.38], [3.1, 0.21, 13.72], [4.02, 2.76, 13.72], [4.75, 4.55, 14.08], [2.37, 2.0, 14.08], [1.45, 3.44, 14.79], [0.92, 0.88, 14.79], [2.37, 4.88, 15.49], [0.0, 2.32, 15.49], [4.02, 4.11, 15.85], [3.1, 1.56, 15.85], [0.73, 2.41, 17.19], [1.65, 4.97, 17.19], [2.37, 1.64, 17.55], [4.75, 4.2, 17.55], [3.83, 0.53, 18.26], [3.3, 3.09, 18.27], [-0.0, 1.97, 18.97], [2.39, 4.53, 18.98], [1.64, 1.21, 19.33], [0.74, 3.77, 19.33], [3.14, 4.62, 20.7], [4.03, 2.07, 20.68], [0.04, 3.84, 21.02], [2.37, 1.29, 21.04], [1.47, 2.74, 21.76], [0.88, 0.17, 21.75], [2.42, 4.2, 22.48], [4.71, 1.58, 22.45], [4.05, 3.38, 22.82], [3.04, 0.88, 22.81], [3.14, 6.13, 6.8], [3.98, 8.69, 6.81], [4.61, 5.24, 7.21], [2.51, 7.79, 7.21], [1.44, 9.27, 7.72], [0.93, 6.71, 7.72], [2.36, 5.59, 8.49], [0.02, 8.15, 8.49], [4.01, 9.96, 8.94], [3.11, 7.41, 8.94], [0.74, 8.23, 10.22], [1.64, 5.68, 10.22], [2.38, 7.46, 10.61], [4.75, 10.02, 10.61], [3.83, 6.35, 11.31], [3.29, 8.91, 11.31], [0.0, 7.79, 12.02], [2.37, 5.23, 12.02], [1.65, 7.02, 12.38], [0.73, 9.58, 12.38], [3.1, 5.32, 13.72], [4.02, 7.88, 13.72], [4.75, 9.67, 14.08], [2.37, 7.11, 14.08], [1.45, 8.55, 14.79], [0.92, 6.0, 14.79], [2.37, 10.0, 15.49], [0.0, 7.44, 15.49], [4.02, 9.23, 15.85], [3.1, 6.67, 15.85], [0.73, 7.53, 17.19], [1.65, 10.08, 17.19], [2.37, 6.76, 17.55], [4.75, 9.32, 17.55], [3.83, 5.64, 18.27], [3.29, 8.19, 18.26], [0.0, 7.09, 18.97], [2.37, 9.63, 18.97], [1.65, 6.31, 19.35], [0.72, 8.85, 19.32], [3.08, 9.66, 20.63], [4.05, 7.15, 20.71], [4.72, 8.97, 21.01], [2.4, 6.42, 21.05], [1.46, 7.83, 21.79], [0.98, 5.27, 21.81], [2.33, 9.39, 22.51], [0.04, 6.74, 22.48], [3.99, 8.47, 22.86], [3.24, 5.84, 22.91], [3.14, 11.25, 6.8], [3.98, 13.8, 6.81], [4.61, 10.35, 7.21], [2.51, 12.91, 7.21], [1.44, 14.38, 7.72], [0.93, 11.83, 7.72], [2.36, 10.7, 8.49], [0.02, 13.26, 8.49], [4.01, 15.08, 8.94], [3.11, 12.52, 8.94], [0.74, 13.35, 10.22], [1.64, 10.79, 10.22], [2.38, 12.58, 10.61], [4.75, 15.13, 10.61], [3.83, 11.46, 11.31], [3.29, 14.02, 11.31], [0.0, 12.9, 12.02], [2.37, 10.35, 12.02], [1.65, 12.14, 12.38], [0.73, 14.69, 12.38], [3.1, 10.43, 13.72], [4.02, 12.99, 13.72], [4.75, 14.78, 14.08], [2.37, 12.22, 14.08], [1.45, 13.67, 14.79], [0.92, 11.11, 14.79], [2.37, 15.11, 15.49], [0.0, 12.55, 15.49], [4.02, 14.34, 15.85], [3.1, 11.79, 15.85], [0.73, 12.64, 17.19], [1.65, 15.2, 17.19], [2.37, 11.87, 17.55], [4.75, 14.43, 17.55], [3.83, 10.76, 18.25], [3.29, 13.32, 18.24], [4.74, 12.2, 18.96], [2.37, 14.75, 18.97], [1.64, 11.43, 19.31], [0.72, 14.0, 19.32], [3.08, 14.86, 20.68], [3.98, 12.32, 20.62], [4.72, 14.07, 21.03], [2.33, 11.52, 21.03], [1.38, 12.97, 21.76], [0.87, 10.39, 21.68], [2.33, 14.44, 22.5], [4.63, 11.85, 22.37], [3.91, 13.58, 22.85], [3.07, 11.04, 22.63], [2.75, 3.74, 39.33], [1.71, 8.41, 38.88], [3.77, 6.74, 38.88], [1.42, 5.71, 38.7], [4.06, 9.43, 38.71], [3.99, 4.68, 37.35], [1.51, 10.47, 37.35], [2.74, 7.58, 36.77], [0.37, 7.58, 36.88], [3.92, 9.83, 36.37], [1.57, 5.33, 36.37], [1.54, 9.11, 35.22], [3.95, 6.04, 35.23], [2.75, 11.41, 34.87], [0.37, 11.41, 34.87], [1.56, 6.71, 34.12], [3.93, 8.44, 34.12], [3.93, 5.63, 32.89], [1.56, 9.53, 32.89], [3.93, 10.72, 32.89], [1.56, 4.44, 32.88], [0.37, 7.58, 31.88], [2.74, 7.58, 31.88], [3.93, 4.43, 30.88], [1.56, 10.72, 30.87], [3.93, 9.53, 30.87], [1.56, 5.63, 30.87], [1.54, 8.43, 29.68], [3.92, 6.69, 29.65], [0.36, 3.74, 28.86], [2.73, 3.74, 28.86], [1.54, 6.03, 28.51], [3.89, 9.09, 28.55], [3.91, 5.34, 27.36], [1.5, 9.8, 27.51], [0.31, 7.57, 26.98], [2.69, 7.55, 26.87], [3.84, 10.49, 26.46], [1.58, 4.69, 26.28], [1.84, 9.32, 25.29], [3.67, 5.82, 24.99], [1.22, 6.83, 24.85], [4.2, 8.76, 24.61], [0.62, 11.21, 24.64], [2.75, 11.41, 39.33], [1.71, 0.74, 38.88], [3.77, 14.41, 38.88], [1.42, 13.39, 38.7], [4.06, 1.76, 38.71], [3.99, 12.35, 37.35], [1.51, 2.8, 37.35], [2.74, 15.25, 36.77], [0.37, 15.25, 36.88], [3.92, 2.16, 36.37], [1.57, 13.0, 36.37], [1.54, 1.44, 35.22], [3.95, 13.71, 35.23], [2.75, 3.74, 34.87], [0.37, 3.74, 34.87], [1.56, 14.39, 34.12], [3.93, 0.77, 34.12], [3.93, 13.3, 32.89], [1.56, 1.86, 32.89], [3.93, 3.05, 32.89], [1.56, 12.11, 32.88], [0.37, 15.25, 31.88], [2.74, 15.25, 31.88], [3.93, 12.11, 30.88], [1.56, 3.05, 30.87], [3.93, 1.86, 30.87], [1.56, 13.3, 30.87], [1.57, 0.79, 29.62], [3.96, 14.36, 29.65], [0.38, 11.45, 28.91], [2.77, 11.43, 28.9], [1.62, 13.75, 28.54], [3.94, 1.41, 28.53], [4.0, 13.0, 27.35], [1.54, 2.18, 27.32], [0.44, 15.24, 26.93], [2.81, 15.25, 26.88], [3.86, 2.9, 26.45], [1.67, 12.29, 26.48], [1.65, 1.66, 24.93], [4.03, 13.26, 24.87], [1.58, 14.3, 24.92], [4.14, 0.87, 24.96], [0.13, 3.59, 24.41]], "largest_force_eV_per_A": 0.066}, "run_times": ["structure search with the learned potential PET-MAD and D3 (238 atoms): 603 s on 16 vCPUs (Intel Xeon).", "r²SCAN+rVV10 potentials and edges of a bulk crystal in our DFT code (10 atoms): 8 s on 16 vCPUs (AMD EPYC).", "HSE06 band edges of a bulk crystal in our DFT code (10 atoms): 20 s on 16 vCPUs (Intel Xeon).", "r²SCAN+rVV10 relaxation of a slab in our DFT code, 7 runs (88 to 238 atoms): 97 to 3,847 s each on 16 vCPUs (AMD EPYC, Intel Xeon).", "r²SCAN+rVV10 single point of a slab in our DFT code, 7 runs (88 to 238 atoms): 76 to 507 s each on 16 vCPUs (AMD EPYC, Intel Xeon)."]}